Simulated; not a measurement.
{"formula": "Y3Mg2Sb3O14", "space_group": "R-3m", "property": "dielectric response", "method": {"name": "r²SCAN perturbation theory, at 0 K", "program": "dft", "known_error": "In our tests against measurements, in r²SCAN, electronic permittivities of main-group and closed-shell compounds were typically 4% too high (65 crystals)."}, "notes": ["The indices and the reflectance, at normal incidence, hold well below the gap and above the vibrations, and the polarisability is by Clausius and Mossotti's relation. A single permittivity is a mean over directions, and the single index and the reflectance follow from the mean electronic permittivity. The principal indices are listed lowest first, and the birefringence is their spread.", "Tensors have x along a and y in the plane of a and b, and a Born tensor is that of the atom at its site's listed position, with a row for each direction of the field. An element's sites are numbered in the structure's order.", "The listed frequencies are harmonic, at Γ and transverse, with each degenerate set given once, and a negative one is imaginary. Stability away from Γ wasn't calculated.", "The values leave out spin–orbit coupling.", "The remaining notes are on the crystal's structure and ground state.", "The gap in r²SCAN is typically 20 to 30% too narrow, by our tests."], "caution": "Some of these results are doubtful; see the notes after them.", "structure": {"cell": {"a": 7.315, "c": 17.252}, "sites": [["Y", "9d", 0.5, 0, 0.5], ["Mg", "3a", 0, 0, 0], ["Mg", "3b", 0, 0, 0.5], ["Sb", "9e", 0.5, 0, 0], ["O", "6c", 0, 0, 0.1168], ["O", "18h", 0.136, 0.864, 0.6891], ["O", "18h", 0.146, 0.854, 0.4444]], "relaxed_in": "r²SCAN", "starting_structure": "a guess, made by putting other elements into another crystal's structure, and relaxing or resizing it with learned potentials"}, "values": {"static_permittivity": null, "electronic_permittivity": 3.77, "ionic_permittivity": null, "refractive_index": 1.94, "principal_refractive_indices": [1.94, 1.94, 1.941], "birefringence": 0.001, "reflectance_below_the_gap": 0.102, "electronic_polarisability_Å3_per_formula_unit": 30.5, "static_permittivity_tensor": null, "electronic_permittivity_tensor": [[3.76, 0, 0], [0, 3.76, 0], [0, 0, 3.77]], "born_charges_e": [{"site": "Y", "mean": 3.82, "tensor": [[3.5, 0, 0], [0, 4.14, 0.16], [0, 0.51, 3.81]]}, {"site": "Mg1", "mean": 2.33, "tensor": [[2.36, 0, 0], [0, 2.36, 0], [0, 0, 2.25]]}, {"site": "Mg2", "mean": 2.23, "tensor": [[2.29, 0, 0], [0, 2.29, 0], [0, 0, 2.09]]}, {"site": "Sb", "mean": 4.69, "tensor": [[4.75, 0, 0], [0, 4.94, 0.97], [0, 0.22, 4.39]]}, {"site": "O1", "mean": -2.39, "tensor": [[-2.58, 0, 0], [0, -2.58, 0], [0, 0, -2.01]]}, {"site": "O2", "mean": -2.15, "tensor": [[-1.97, -0.58, -0.11], [-0.58, -2.64, 0.06], [-0.16, 0.09, -1.83]]}, {"site": "O3", "mean": -2.07, "tensor": [[-1.93, -0.03, -0.1], [-0.03, -1.97, 0.06], [-0.1, 0.06, -2.32]]}], "infrared_active_frequencies_cm-1": [-108, 123, 130, 148, 164, 196, 210, 214, 262, 271, 274, 322, 335, 342, 367, 368, 417, 438, 474, 478, 498, 667, 694, 747], "permittivity_that_each_adds": null, "other_optical_frequencies_cm-1": [96, 165, 194, 257, 307, 315, 328, 349, 389, 410, 496, 510, 514, 618, 650, 746, 779, 815], "highest_polar_longitudinal_frequency_cm-1": 793}, "ground_state": {"method": "r²SCAN", "program": "dft", "energy_above_hull_meV_per_atom": 0, "magnetic_order": "none"}, "notes_on_the_results": {"notes": ["The static permittivity is too unsure to count as a result. A vibration at Γ is imaginary, at 108i cm⁻¹, so in r²SCAN the crystal would distort, unless zero-point motion or heat holds it. The ions' response holds only at a minimum. Moving the atoms along the vibration at 108i cm⁻¹ would lower the space group to Cm or C2, or further, depending on how its components are combined. From the electrons and the real vibrations alone, the static permittivity would be 14.4 in the plane of a and b and 13.7 along c, with a mean of 14.2. That leaves out a polar vibration that came out imaginary or at zero, so a real crystal's value may be far higher for a field along that vibration's dipole.", "The lowest optical vibration's kinetic energy is 77% Mg and 14% O, and the highest one's 100% O.", "By site, the lowest vibration's kinetic energy is 77% Mg1 and 12% O2.", "The structure's symmetry forbids piezoelectricity."]}, "run_times": {"this_property": ["r²SCAN DFPT Γ-point phonons, permittivity and Born charges with their ground state (22 atoms, 50 k-points, further k-points of its own for the field's response): 43 s on 16 vCPUs (Intel Xeon)."]}}